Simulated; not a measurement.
{"formula": "FrYS2", "space_group": "R-3m", "property": "relaxed structure and formation energy", "method": {"name": "r²SCAN+rVV10", "program": "dft", "known_error": "On compounds with a large volume per atom in our tests, it missed measured formation enthalpies by 0.06 eV per atom and volumes by 1.7% on average."}, "notes": ["A learned potential took the relaxation's first steps, and DFT finished it. No distortion of lower symmetry was looked for, except any that an order of spins or orbitals brings, so the crystal may be unstable against one.", "The values with spin–orbit coupling rest on a further run, with no atom moved. All the others leave it out.", "The hull is built from a list of measured and predicted phases of these elements, in the same method. Most of those were relaxed by a learned potential and then loosely by DFT, which in a few left the potential's cell as it was.", "Nearly all the compounds of Fr from which the hull is built are copies of like elements' compounds, so a missing competing phase is likelier than usual.", "Francium has no stable isotope, so this crystal is radioactive.", "The gap in r²SCAN+rVV10 is typically 20 to 30% too narrow, by our tests."], "caution": "Some of these results are doubtful; see the notes after them.", "structure": {"cell": {"a": 4.078, "c": 24.515}, "sites": [["Fr", "3a", 0, 0, 0], ["Y", "3b", 0, 0, 0.5], ["S", "6c", 0, 0, 0.2263]], "relaxed_in": "r²SCAN+rVV10", "before_relaxation": {"source": "a guess, made by putting other elements into another crystal's structure, with its cell estimated from like compounds, by learned potentials and a fit to DFT's volumes", "space_group": "R-3m", "cell": {"a": 4.135, "c": 24.407}, "sites": [["Fr", "3a", 0, 0, 0], ["Y", "3b", 0, 0, 0.5], ["S", "6c", 0, 0, 0.2273]]}}, "values": {"formation_energy_eV_per_atom": -2.127, "energy_above_hull_meV_per_atom": 0, "band_gap_eV": 2.44, "gap_is_direct": false, "least_direct_gap_eV": 2.95, "density_g_per_cm3": 5.31, "volume_Å3_per_atom": 29.43, "magnetic_order": "none", "formation_energy_with_spin_orbit_eV_per_atom": -2.131, "band_gap_with_spin_orbit_eV": 2.36, "least_direct_gap_with_spin_orbit_eV": 2.91, "dimensions_of_bonding": 3, "is_polar": false, "nearest_neighbours_Å": {"Y–S": 2.77, "Fr–S": 3.53}, "neighbours": {"Fr": "6 S at 3.53 Å", "Y": "6 S at 2.77 Å [YS₆ octahedron, angles 85 to 95°]", "S": "3 Y at 2.77 Å and 3 Fr at 3.53 Å"}, "lowest_mixture_of_other_formulas": [{"formula": "FrY5S8", "space_group": "C2/m", "share_of_atoms": 0.5, "formation_energy_eV_per_atom": -2.338, "structure_is_by_analogy": true}, {"formula": "Fr3YS3", "space_group": "C2/m", "share_of_atoms": 0.5, "formation_energy_eV_per_atom": -1.666, "structure_is_by_analogy": true}], "energy_above_that_mixture_meV_per_atom": -125}, "notes_on_the_results": {"notes": ["Through its 6 S, Y shares edges with 6 Y. That count leaves out Fr.", "The formation energy is relative to bcc Fr (a calculated form, as the solid has never been made), hcp Y (ferromagnetic in r²SCAN+rVV10, unlike the real metal; the moments lower that metal by about 40 meV per Y atom) and orthorhombic S₈.", "Another structure of this formula, one built by analogy with a form of CsDyS₂, in space group P6_3/mmc, lies 3 meV per atom below the crystal, which counts as a tie, and has nearly the same volume.", "The relaxed crystal is itself among the listed phases, one built by analogy with a form of CsDyS₂.", "No moments survive from a start with parallel spins.", "The band gap is indirect, from Γ to the zone-boundary point k = (0, 0.5, 1). The least direct gap lies at the zone-boundary point k = (0, 0.5, 1). Here k is in the reciprocal axes of the conventional cell."]}, "run_times": {"relaxation_and_ground_state": ["The learned potential PET-MAD, first guess at the structure, which DFT may not use (4 atoms): 11 s on 4 vCPUs (AMD EPYC).", "r²SCAN+rVV10 single point, 3 runs (4 atoms): from 4 s (64 k-points) to 16 s (392 k-points) on 4 vCPUs, summing to 33 s.", "r²SCAN+rVV10 relaxation (4 atoms, 100 k-points, 5 steps): 27 s on 4 vCPUs (Intel Xeon).", "r²SCAN+rVV10 single point with band energies, 2 runs (4 atoms, 100 k-points): 5 s (bands at 50 k-points) and 13 s (bands at 8 k-points) on 4 vCPUs.", "r²SCAN+rVV10+SOC single point with band energies (4 atoms, 64 k-points, bands at 9 k-points): 29 s on 4 vCPUs (Intel Xeon).", "Together these used 7.9 vCPU-minutes."]}}